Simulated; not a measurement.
{"series": "Wet etching by OH⁻, with 3 further water molecules: M(OH)₃–NHM(OH)₃", "what_changes": "the element M", "about": "These values are gathered from the members' own records, and the series may have further members that aren't given here. A pair of members is compared in the methods that have both. The methods disagree on it if two put it in opposite orders, each by more than any stated margin, and it's otherwise too close to tell if one is within that margin. Signs are counted likewise. A percentage is null where the mean size is within the margin. Agreement between methods doesn't show that they're right.", "quantities": [{"quantity": "the free-energy barrier at 25 °C, in kJ/mol, as the largest rise from the separate reactants, their complex or an intermediate", "methods_and_checks": ["Each cluster is a free molecule, whose name gives the bond that breaks after a dash, or as atoms 1 and 2 of its SMILES, and one step's rate isn't a film's etch rate. The functionals' values are def2-TZVPD single points by PySCF 2.15.1, in SMD water unless another continuum is named, on B3LYP-D4's structures, which a learned potential proposed, and with B3LYP-D4's vibrations. Any CCSD(T) is Psi4 1.11's DLPNO, with MP2's correction to the basis limit and ωB97M-V's solvation. The separate reactants are the cluster alone, and the etchant with its waters, each at 1 mol/L but for water, which is pure. Every method's barrier is along the path whose top is the lowest found by ωB97M-V, though it may start from a minimum beside that path, and every method's highest free energy is on that same path, which needn't be the lowest by the other methods. These calculations missed their check against measurements. ωB97M-V's barriers are 13 kJ/mol (17%) off on average for molecules in water, and order 49 of 53 clearly different pairs rightly, but its differences are about as far off as the measured ones are large. Against films' etch rates it's 27 kJ/mol (30%) off for Si, Ge and their compounds, and 44 (54%) too low for metals' oxides. It orders only 24 of 35 clear pairs of films rightly, and wrongly makes nitride faster than silica in dilute HF, and Ge slower than Si in H₂O₂.", "Water's own path also runs in such a bath, so a barrier above water's doesn't mean that this etchant slows the step.", {"for": ["Sn(OH)₃–NHSn(OH)₃", "Ti(OH)₃–NHTi(OH)₃", "Zr(OH)₃–NHZr(OH)₃", "Hf(OH)₃–NHHf(OH)₃"], "about": "A metal starts with at most four neighbours here, fewer than it has in many solids, and so may react far more easily than its film. Its levels include its uptake of water, which is taken to be fast, so they aren't like for like with a nonmetal's. It can take up only the case's own few waters, which it shares with any second metal, so it may still have too few."}], "members": [{"member": "Si(OH)₃–NHSi(OH)₃", "note": "Associative.", "ωB97M-V": 47.5, "PBE0-D3(BJ)": 51.6, "r²SCAN-D4": 48.2, "LC-ωPBE-D3(BJ)": 46.2, "ωB97M-V in C-PCM": 48.4}, {"member": "Ge(OH)₃–NHGe(OH)₃", "note": "Associative.", "ωB97M-V": 28.7, "PBE0-D3(BJ)": 24.3, "r²SCAN-D4": 17.7, "LC-ωPBE-D3(BJ)": 24.7, "ωB97M-V in C-PCM": 29.2}, {"member": "Sn(OH)₃–NHSn(OH)₃", "note": "Hydrolysis.", "ωB97M-V": 63.1, "PBE0-D3(BJ)": 61.2, "r²SCAN-D4": 64.8, "LC-ωPBE-D3(BJ)": 65.4, "ωB97M-V in C-PCM": 59.9}, {"member": "Ti(OH)₃–NHTi(OH)₃", "note": "Hydrolysis. The cluster's form has NH₂(Ti)(Ti) and O(Ti) in place of the named form's NH(Ti)(Ti) and OH(Ti), since none was found that is clearly lower by ωB97M-V.", "ωB97M-V": 17.6, "PBE0-D3(BJ)": 6.4, "r²SCAN-D4": 8.2, "LC-ωPBE-D3(BJ)": 21.1, "ωB97M-V in C-PCM": 10.4}, {"member": "Zr(OH)₃–NHZr(OH)₃", "note": "Hydrolysis. The cluster's form has NH₂(Zr)(Zr) and O(Zr) in place of the named form's NH(Zr)(Zr) and OH(Zr), since none was found that is clearly lower by ωB97M-V.", "ωB97M-V": 57.8, "PBE0-D3(BJ)": 50.5, "r²SCAN-D4": 49.8, "LC-ωPBE-D3(BJ)": 61.0, "ωB97M-V in C-PCM": 66.2}, {"member": "Hf(OH)₃–NHHf(OH)₃", "note": "Hydrolysis.", "ωB97M-V": 60.1, "PBE0-D3(BJ)": 52.5, "r²SCAN-D4": 51.7, "LC-ωPBE-D3(BJ)": 63.0, "ωB97M-V in C-PCM": 66.5}], "agreement": {"margin": 4.0, "all methods": {"on_each_member's_sign": {"agree": 6, "disagree": 0}, "on_each_pair's_order": {"agree": 9, "disagree": 2, "too_close_to_tell": 4}}, "PBE0-D3(BJ) against ωB97M-V": {"on_each_member's_sign": {"agree": 6, "disagree": 0}, "on_each_pair's_order": {"agree": 11, "disagree": 0, "too_close_to_tell": 4}, "mean_difference": -4.72, "mean_absolute_difference_as_percent_of_the_mean_size": 13.3, "mean_absolute_difference_in_changes_between_members_as_percent_of_their_mean_size": 29.1}, "r²SCAN-D4 against ωB97M-V": {"on_each_member's_sign": {"agree": 6, "disagree": 0}, "on_each_pair's_order": {"agree": 11, "disagree": 0, "too_close_to_tell": 4}, "mean_difference": -5.73, "mean_absolute_difference_as_percent_of_the_mean_size": 14.3, "mean_absolute_difference_in_changes_between_members_as_percent_of_their_mean_size": 28.4}, "LC-ωPBE-D3(BJ) against ωB97M-V": {"on_each_member's_sign": {"agree": 6, "disagree": 0}, "on_each_pair's_order": {"agree": 12, "disagree": 0, "too_close_to_tell": 3}, "mean_difference": 1.1, "mean_absolute_difference_as_percent_of_the_mean_size": 6.3, "mean_absolute_difference_in_changes_between_members_as_percent_of_their_mean_size": 15.5}, "ωB97M-V in C-PCM against ωB97M-V": {"on_each_member's_sign": {"agree": 6, "disagree": 0}, "on_each_pair's_order": {"agree": 12, "disagree": 1, "too_close_to_tell": 2}, "mean_difference": 0.967, "mean_absolute_difference_as_percent_of_the_mean_size": 9.7, "mean_absolute_difference_in_changes_between_members_as_percent_of_their_mean_size": 32.3}}}, {"quantity": "the path's highest free energy above the separate reactants at 25 °C, in kJ/mol", "methods_and_checks": ["Each cluster is a free molecule, whose name gives the bond that breaks after a dash, or as atoms 1 and 2 of its SMILES, and one step's rate isn't a film's etch rate. The functionals' values are def2-TZVPD single points by PySCF 2.15.1, in SMD water unless another continuum is named, on B3LYP-D4's structures, which a learned potential proposed, and with B3LYP-D4's vibrations. Any CCSD(T) is Psi4 1.11's DLPNO, with MP2's correction to the basis limit and ωB97M-V's solvation. The separate reactants are the cluster alone, and the etchant with its waters, each at 1 mol/L but for water, which is pure. Every method's barrier is along the path whose top is the lowest found by ωB97M-V, though it may start from a minimum beside that path, and every method's highest free energy is on that same path, which needn't be the lowest by the other methods. These calculations missed their check against measurements. ωB97M-V's barriers are 13 kJ/mol (17%) off on average for molecules in water, and order 49 of 53 clearly different pairs rightly, but its differences are about as far off as the measured ones are large. Against films' etch rates it's 27 kJ/mol (30%) off for Si, Ge and their compounds, and 44 (54%) too low for metals' oxides. It orders only 24 of 35 clear pairs of films rightly, and wrongly makes nitride faster than silica in dilute HF, and Ge slower than Si in H₂O₂.", "Water's own path also runs in such a bath, so a barrier above water's doesn't mean that this etchant slows the step.", {"for": ["Sn(OH)₃–NHSn(OH)₃", "Ti(OH)₃–NHTi(OH)₃", "Zr(OH)₃–NHZr(OH)₃", "Hf(OH)₃–NHHf(OH)₃"], "about": "A metal starts with at most four neighbours here, fewer than it has in many solids, and so may react far more easily than its film. Its levels include its uptake of water, which is taken to be fast, so they aren't like for like with a nonmetal's. It can take up only the case's own few waters, which it shares with any second metal, so it may still have too few."}], "members": [{"member": "Si(OH)₃–NHSi(OH)₃", "ωB97M-V": 31.6, "PBE0-D3(BJ)": 32.1, "r²SCAN-D4": 24.2, "LC-ωPBE-D3(BJ)": 36.7, "ωB97M-V in C-PCM": 26.2}, {"member": "Ge(OH)₃–NHGe(OH)₃", "ωB97M-V": 10.3, "PBE0-D3(BJ)": 6.7, "r²SCAN-D4": -8.1, "LC-ωPBE-D3(BJ)": 18.0, "ωB97M-V in C-PCM": -1.7}, {"member": "Sn(OH)₃–NHSn(OH)₃", "ωB97M-V": -93.9, "PBE0-D3(BJ)": -73.0, "r²SCAN-D4": -106.3, "LC-ωPBE-D3(BJ)": -81.5, "ωB97M-V in C-PCM": -109.5}, {"member": "Ti(OH)₃–NHTi(OH)₃", "ωB97M-V": -48.7, "PBE0-D3(BJ)": -48.4, "r²SCAN-D4": -58.4, "LC-ωPBE-D3(BJ)": -37.9, "ωB97M-V in C-PCM": -72.4}, {"member": "Zr(OH)₃–NHZr(OH)₃", "ωB97M-V": -130.9, "PBE0-D3(BJ)": -98.8, "r²SCAN-D4": -122.3, "LC-ωPBE-D3(BJ)": -118.7, "ωB97M-V in C-PCM": -190.8}, {"member": "Hf(OH)₃–NHHf(OH)₃", "ωB97M-V": -151.4, "PBE0-D3(BJ)": -120.6, "r²SCAN-D4": -144.8, "LC-ωPBE-D3(BJ)": -145.0, "ωB97M-V in C-PCM": -194.7}], "agreement": {"margin": 4.0, "all methods": {"on_each_member's_sign": {"agree": 5, "disagree": 1}, "on_each_pair's_order": {"agree": 14, "disagree": 0, "too_close_to_tell": 1}}, "PBE0-D3(BJ) against ωB97M-V": {"on_each_member's_sign": {"agree": 6, "disagree": 0}, "on_each_pair's_order": {"agree": 15, "disagree": 0}, "mean_difference": 13.5, "mean_absolute_difference_as_percent_of_the_mean_size": 18.9, "mean_absolute_difference_in_changes_between_members_as_percent_of_their_mean_size": 21.0}, "r²SCAN-D4 against ωB97M-V": {"on_each_member's_sign": {"agree": 5, "disagree": 1}, "on_each_pair's_order": {"agree": 15, "disagree": 0}, "mean_difference": -5.45, "mean_absolute_difference_as_percent_of_the_mean_size": 13.5, "mean_absolute_difference_in_changes_between_members_as_percent_of_their_mean_size": 14.0}, "LC-ωPBE-D3(BJ) against ωB97M-V": {"on_each_member's_sign": {"agree": 6, "disagree": 0}, "on_each_pair's_order": {"agree": 15, "disagree": 0}, "mean_difference": 9.1, "mean_absolute_difference_as_percent_of_the_mean_size": 11.7, "mean_absolute_difference_in_changes_between_members_as_percent_of_their_mean_size": 4.1}, "ωB97M-V in C-PCM against ωB97M-V": {"on_each_member's_sign": {"agree": 5, "disagree": 0, "too_close_to_tell": 1}, "on_each_pair's_order": {"agree": 14, "disagree": 0, "too_close_to_tell": 1}, "mean_difference": -26.6, "mean_absolute_difference_as_percent_of_the_mean_size": 34.3, "mean_absolute_difference_in_changes_between_members_as_percent_of_their_mean_size": 27.1}}}]}